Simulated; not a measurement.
{"series": "Pairs of Cd on a site of In with a defect on a site of In in zinc-blende InP, at the charge 0", "what_changes": "the partner", "about": "These values are gathered from the members' own records, and the series may have further members that aren't given here. A pair of members is compared in the methods that have both. The methods disagree on it if two put it in opposite orders, each by more than any stated margin, and it's otherwise too close to tell if one is within that margin. Signs are counted likewise. A percentage is null where the mean size is within the margin. Agreement between methods doesn't show that they're right.", "quantities": [{"quantity": "the relaxation volume, in Å³", "methods_and_checks": ["Plane-wave PAW DFT, from supercells' stresses, with each method on its own lattice. Against measurements, and as a share of their mean size, HSE06 missed the volumes of 12 dopants in Si, Ge, GaAs and diamond by 20% on average, the pressure shifts of 16 levels in Si, Ge, GaAs and InP by 19%, and the traceless dipoles of 6 defects in Si and diamond by 26%, with every clear sign right. Most of those levels' shifts are largely the band's own. No other host was checked, and so no oxide or nitride."], "members": [{"member": "P on a site of In", "HSE06": -11.6, "DD-r²SCAN": -11.4, "r²SCAN": -11.8}, {"member": "Si on a site of In", "HSE06": -17.4, "DD-r²SCAN": -17.3, "r²SCAN": -17.7}, {"member": "Sn on a site of In", "HSE06": 0.0, "DD-r²SCAN": -0.1, "r²SCAN": -0.2}], "agreement": {"margin": 0.7, "all methods": {"on_each_member's_sign": {"agree": 2, "disagree": 0, "too_close_to_tell": 1}, "on_each_pair's_order": {"agree": 3, "disagree": 0}}, "DD-r²SCAN against HSE06": {"on_each_member's_sign": {"agree": 2, "disagree": 0, "too_close_to_tell": 1}, "on_each_pair's_order": {"agree": 3, "disagree": 0}, "mean_difference": 0.0667, "mean_absolute_difference_as_percent_of_the_mean_size": 1.4, "mean_absolute_difference_in_changes_between_members_as_percent_of_their_mean_size": 1.7}, "r²SCAN against HSE06": {"on_each_member's_sign": {"agree": 2, "disagree": 0, "too_close_to_tell": 1}, "on_each_pair's_order": {"agree": 3, "disagree": 0}, "mean_difference": -0.233, "mean_absolute_difference_as_percent_of_the_mean_size": 2.4, "mean_absolute_difference_in_changes_between_members_as_percent_of_their_mean_size": 0.6}}}]}